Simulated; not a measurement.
{"series": "Wet etching by water, helped by H₃PO₄, with 3 further water molecules: Si–OSiH₃, with OH or H on the centre", "what_changes": "the number of H groups on the centre", "about": "These values are gathered from the members' own records, and the series may have further members that aren't given here. A pair of members is compared in the methods that have both. The methods disagree on it if two put it in opposite orders, each by more than any stated margin, and it's otherwise too close to tell if one is within that margin. Signs are counted likewise. A percentage is null where the mean size is within the margin. Agreement between methods doesn't show that they're right.", "quantities": [{"quantity": "the free-energy barrier at 25 °C, in kJ/mol, as the largest rise from the separate reactants, their complex or an intermediate", "methods_and_checks": ["Each cluster is a free molecule, whose name gives the bond that breaks after a dash, or as atoms 1 and 2 of its SMILES, and one step's rate isn't a film's etch rate. The functionals' values are def2-TZVPD single points by PySCF 2.15.1, in SMD water unless another continuum is named, on B3LYP-D4's structures, which a learned potential proposed, and with B3LYP-D4's vibrations. Any CCSD(T) is Psi4 1.11's DLPNO, with MP2's correction to the basis limit and ωB97M-V's solvation. The separate reactants are the cluster alone, and the etchant with its waters, each at 1 mol/L but for water, which is pure. Every method's barrier is along the path whose top is the lowest found by ωB97M-V, though it may start from a minimum beside that path, and every method's highest free energy is on that same path, which needn't be the lowest by the other methods. These calculations missed their check against measurements. ωB97M-V's barriers are 13 kJ/mol (17%) off on average for molecules in water, and order 49 of 53 clearly different pairs rightly, but its differences are about as far off as the measured ones are large. Against films' etch rates it's 27 kJ/mol (30%) off for Si, Ge and their compounds, and 44 (54%) too low for metals' oxides. It orders only 24 of 35 clear pairs of films rightly, and wrongly makes nitride faster than silica in dilute HF, and Ge slower than Si in H₂O₂.", "Water's own path also runs in such a bath, so a barrier above water's doesn't mean that this etchant slows the step."], "members": [{"member": "Si(OH)₃–OSiH₃", "note": "Associative.", "ωB97M-V": 82.8, "PBE0-D3(BJ)": 79.6, "r²SCAN-D4": 73.4, "LC-ωPBE-D3(BJ)": 83.2, "CCSD(T)": 94.7, "ωB97M-V in C-PCM": 85.5}, {"member": "SiH(OH)₂–OSiH₃", "note": "Associative.", "ωB97M-V": 83.3, "PBE0-D3(BJ)": 74.9, "r²SCAN-D4": 69.0, "LC-ωPBE-D3(BJ)": 78.3, "ωB97M-V in C-PCM": 83.8}, {"member": "SiH₂(OH)–OSiH₃", "note": "Associative.", "ωB97M-V": 78.8, "PBE0-D3(BJ)": 64.7, "r²SCAN-D4": 58.1, "LC-ωPBE-D3(BJ)": 69.3, "ωB97M-V in C-PCM": 82.2}, {"member": "SiH₃–OSiH₃", "note": "Direct.", "ωB97M-V": 76.9, "PBE0-D3(BJ)": 70.1, "r²SCAN-D4": 69.9, "LC-ωPBE-D3(BJ)": 71.3, "ωB97M-V in C-PCM": 85.0}], "agreement": {"margin": 4.0, "all methods": {"on_each_member's_sign": {"agree": 4, "disagree": 0}, "on_each_pair's_order": {"agree": 0, "disagree": 0, "too_close_to_tell": 6}}, "PBE0-D3(BJ) against ωB97M-V": {"on_each_member's_sign": {"agree": 4, "disagree": 0}, "on_each_pair's_order": {"agree": 3, "disagree": 0, "too_close_to_tell": 3}, "mean_difference": -8.12, "mean_absolute_difference_as_percent_of_the_mean_size": 10.1, "mean_absolute_difference_in_changes_between_members_as_percent_of_their_mean_size": null}, "r²SCAN-D4 against ωB97M-V": {"on_each_member's_sign": {"agree": 4, "disagree": 0}, "on_each_pair's_order": {"agree": 1, "disagree": 0, "too_close_to_tell": 5}, "mean_difference": -12.8, "mean_absolute_difference_as_percent_of_the_mean_size": 16.0, "mean_absolute_difference_in_changes_between_members_as_percent_of_their_mean_size": null}, "LC-ωPBE-D3(BJ) against ωB97M-V": {"on_each_member's_sign": {"agree": 4, "disagree": 0}, "on_each_pair's_order": {"agree": 3, "disagree": 0, "too_close_to_tell": 3}, "mean_difference": -4.93, "mean_absolute_difference_as_percent_of_the_mean_size": 6.4, "mean_absolute_difference_in_changes_between_members_as_percent_of_their_mean_size": null}, "ωB97M-V in C-PCM against ωB97M-V": {"on_each_member's_sign": {"agree": 4, "disagree": 0}, "on_each_pair's_order": {"agree": 0, "disagree": 0, "too_close_to_tell": 6}, "mean_difference": 3.68, "mean_absolute_difference_as_percent_of_the_mean_size": 4.6, "mean_absolute_difference_in_changes_between_members_as_percent_of_their_mean_size": null}}}, {"quantity": "the path's highest free energy above the separate reactants at 25 °C, in kJ/mol", "methods_and_checks": ["Each cluster is a free molecule, whose name gives the bond that breaks after a dash, or as atoms 1 and 2 of its SMILES, and one step's rate isn't a film's etch rate. The functionals' values are def2-TZVPD single points by PySCF 2.15.1, in SMD water unless another continuum is named, on B3LYP-D4's structures, which a learned potential proposed, and with B3LYP-D4's vibrations. Any CCSD(T) is Psi4 1.11's DLPNO, with MP2's correction to the basis limit and ωB97M-V's solvation. The separate reactants are the cluster alone, and the etchant with its waters, each at 1 mol/L but for water, which is pure. Every method's barrier is along the path whose top is the lowest found by ωB97M-V, though it may start from a minimum beside that path, and every method's highest free energy is on that same path, which needn't be the lowest by the other methods. These calculations missed their check against measurements. ωB97M-V's barriers are 13 kJ/mol (17%) off on average for molecules in water, and order 49 of 53 clearly different pairs rightly, but its differences are about as far off as the measured ones are large. Against films' etch rates it's 27 kJ/mol (30%) off for Si, Ge and their compounds, and 44 (54%) too low for metals' oxides. It orders only 24 of 35 clear pairs of films rightly, and wrongly makes nitride faster than silica in dilute HF, and Ge slower than Si in H₂O₂.", "Water's own path also runs in such a bath, so a barrier above water's doesn't mean that this etchant slows the step."], "members": [{"member": "Si(OH)₃–OSiH₃", "ωB97M-V": 82.8, "PBE0-D3(BJ)": 79.6, "r²SCAN-D4": 73.4, "LC-ωPBE-D3(BJ)": 83.2, "CCSD(T)": 94.7, "ωB97M-V in C-PCM": 85.5}, {"member": "SiH(OH)₂–OSiH₃", "ωB97M-V": 83.3, "PBE0-D3(BJ)": 74.9, "r²SCAN-D4": 69.0, "LC-ωPBE-D3(BJ)": 78.3, "ωB97M-V in C-PCM": 83.8}, {"member": "SiH₂(OH)–OSiH₃", "ωB97M-V": 78.8, "PBE0-D3(BJ)": 64.7, "r²SCAN-D4": 58.1, "LC-ωPBE-D3(BJ)": 69.3, "ωB97M-V in C-PCM": 82.2}, {"member": "SiH₃–OSiH₃", "ωB97M-V": 76.9, "PBE0-D3(BJ)": 70.1, "r²SCAN-D4": 69.9, "LC-ωPBE-D3(BJ)": 71.3, "ωB97M-V in C-PCM": 85.0}], "agreement": {"margin": 4.0, "all methods": {"on_each_member's_sign": {"agree": 4, "disagree": 0}, "on_each_pair's_order": {"agree": 0, "disagree": 0, "too_close_to_tell": 6}}, "PBE0-D3(BJ) against ωB97M-V": {"on_each_member's_sign": {"agree": 4, "disagree": 0}, "on_each_pair's_order": {"agree": 3, "disagree": 0, "too_close_to_tell": 3}, "mean_difference": -8.12, "mean_absolute_difference_as_percent_of_the_mean_size": 10.1, "mean_absolute_difference_in_changes_between_members_as_percent_of_their_mean_size": null}, "r²SCAN-D4 against ωB97M-V": {"on_each_member's_sign": {"agree": 4, "disagree": 0}, "on_each_pair's_order": {"agree": 1, "disagree": 0, "too_close_to_tell": 5}, "mean_difference": -12.8, "mean_absolute_difference_as_percent_of_the_mean_size": 16.0, "mean_absolute_difference_in_changes_between_members_as_percent_of_their_mean_size": null}, "LC-ωPBE-D3(BJ) against ωB97M-V": {"on_each_member's_sign": {"agree": 4, "disagree": 0}, "on_each_pair's_order": {"agree": 3, "disagree": 0, "too_close_to_tell": 3}, "mean_difference": -4.93, "mean_absolute_difference_as_percent_of_the_mean_size": 6.4, "mean_absolute_difference_in_changes_between_members_as_percent_of_their_mean_size": null}, "ωB97M-V in C-PCM against ωB97M-V": {"on_each_member's_sign": {"agree": 4, "disagree": 0}, "on_each_pair's_order": {"agree": 0, "disagree": 0, "too_close_to_tell": 6}, "mean_difference": 3.68, "mean_absolute_difference_as_percent_of_the_mean_size": 4.6, "mean_absolute_difference_in_changes_between_members_as_percent_of_their_mean_size": null}}}]}